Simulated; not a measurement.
{"series": "Wet etching by H₂O₂ with NH₃, as an oxidant, with 3 further water molecules: Ge–SiH₃, with H or OH on the centre", "what_changes": "the number of OH groups on the centre", "about": "These values are gathered from the members' own records, and the series may have further members that aren't given here. A pair of members is compared in the methods that have both. The methods disagree on it if two put it in opposite orders, each by more than any stated margin, and it's otherwise too close to tell if one is within that margin. Signs are counted likewise. A percentage is null where the mean size is within the margin. Agreement between methods doesn't show that they're right.", "quantities": [{"quantity": "the free-energy barrier at 25 °C, in kJ/mol, as the largest rise from the separate reactants, their complex or an intermediate", "methods_and_checks": ["Each cluster is a free molecule, whose name gives the bond that breaks after a dash, or as atoms 1 and 2 of its SMILES, and one step's rate isn't a film's etch rate. The functionals' values are def2-TZVPD single points by PySCF 2.15.1, in SMD water unless another continuum is named, on B3LYP-D4's structures, which a learned potential proposed, and with B3LYP-D4's vibrations. Any CCSD(T) is Psi4 1.11's DLPNO, with MP2's correction to the basis limit and ωB97M-V's solvation. The separate reactants are the cluster alone, and the etchant with its waters, each at 1 mol/L but for water, which is pure. Every method's barrier is along the path whose top is the lowest found by ωB97M-V, though it may start from a minimum beside that path, and every method's highest free energy is on that same path, which needn't be the lowest by the other methods. These calculations missed their check against measurements. ωB97M-V's barriers are 13 kJ/mol (17%) off on average for molecules in water, and order 49 of 53 clearly different pairs rightly, but its differences are about as far off as the measured ones are large. Against films' etch rates it's 27 kJ/mol (30%) off for Si, Ge and their compounds, and 44 (54%) too low for metals' oxides. It orders only 24 of 35 clear pairs of films rightly, and wrongly makes nitride faster than silica in dilute HF, and Ge slower than Si in H₂O₂.", "In our oxidations by peroxides, ωB97M-V is on average 14 kJ/mol (about 12% of the barrier) above CCSD(T) at 100 highest saddles whose O–O is over 1.7 Å, by up to 49, but on average level with it at 292 shorter ones. So a barrier with a long O–O is probably too high, and its choice between two mechanisms with unlike O–O lengths is unreliable.", "The products' complex is the lowest oxidised form that was found, which may lie further steps beyond the last saddle.", "The etchant's parts start together, and the cost of bringing them together from a dilute bath is left out."], "members": [{"member": "GeH₃–SiH₃", "note": "Oxidation in several steps. Its zero leaves out the coming together of NH₃ and H₂O₂ from a dilute bath, whose free energy is +3 kJ/mol by ωB97M-V at 1 mol/L, from three waters round each.", "ωB97M-V": 82.6, "PBE0-D3(BJ)": 73.8, "r²SCAN-D4": 54.0, "LC-ωPBE-D3(BJ)": 103.0, "ωB97M-V in C-PCM": 83.9}, {"member": "GeH₂(OH)–SiH₃", "note": "Oxidation in several steps. Its zero leaves out the coming together of NH₃ and H₂O₂ from a dilute bath, whose free energy is +3 kJ/mol by ωB97M-V at 1 mol/L, from three waters round each.", "ωB97M-V": 70.2, "PBE0-D3(BJ)": 62.5, "r²SCAN-D4": 44.7, "LC-ωPBE-D3(BJ)": 100.9, "ωB97M-V in C-PCM": 64.5}, {"member": "GeH(OH)₂–SiH₃", "note": "Oxidation in several steps. Its zero leaves out the coming together of NH₃ and H₂O₂ from a dilute bath, whose free energy is +3 kJ/mol by ωB97M-V at 1 mol/L, from three waters round each.", "ωB97M-V": 53.3, "PBE0-D3(BJ)": 49.1, "r²SCAN-D4": 39.0, "LC-ωPBE-D3(BJ)": 82.0, "ωB97M-V in C-PCM": 50.3}, {"member": "Ge(OH)₃–SiH₃", "note": "Oxidation in several steps. Its zero leaves out the coming together of NH₃ and H₂O₂ from a dilute bath, whose free energy is +3 kJ/mol by ωB97M-V at 1 mol/L, from three waters round each.", "ωB97M-V": 64.6, "PBE0-D3(BJ)": 42.8, "r²SCAN-D4": 32.5, "LC-ωPBE-D3(BJ)": 74.6, "ωB97M-V in C-PCM": 66.2}], "agreement": {"margin": 4.0, "all methods": {"on_each_member's_sign": {"agree": 4, "disagree": 0}, "on_each_pair's_order": {"agree": 3, "disagree": 1, "too_close_to_tell": 2}}, "PBE0-D3(BJ) against ωB97M-V": {"on_each_member's_sign": {"agree": 4, "disagree": 0}, "on_each_pair's_order": {"agree": 5, "disagree": 1}, "mean_difference": -10.6, "mean_absolute_difference_as_percent_of_the_mean_size": 15.7, "mean_absolute_difference_in_changes_between_members_as_percent_of_their_mean_size": 57.6}, "r²SCAN-D4 against ωB97M-V": {"on_each_member's_sign": {"agree": 4, "disagree": 0}, "on_each_pair's_order": {"agree": 5, "disagree": 1}, "mean_difference": -25.1, "mean_absolute_difference_as_percent_of_the_mean_size": 37.1, "mean_absolute_difference_in_changes_between_members_as_percent_of_their_mean_size": 60.4}, "LC-ωPBE-D3(BJ) against ωB97M-V": {"on_each_member's_sign": {"agree": 4, "disagree": 0}, "on_each_pair's_order": {"agree": 4, "disagree": 1, "too_close_to_tell": 1}, "mean_difference": 22.5, "mean_absolute_difference_as_percent_of_the_mean_size": 33.2, "mean_absolute_difference_in_changes_between_members_as_percent_of_their_mean_size": 75.3}, "ωB97M-V in C-PCM against ωB97M-V": {"on_each_member's_sign": {"agree": 4, "disagree": 0}, "on_each_pair's_order": {"agree": 5, "disagree": 0, "too_close_to_tell": 1}, "mean_difference": -1.45, "mean_absolute_difference_as_percent_of_the_mean_size": 4.3, "mean_absolute_difference_in_changes_between_members_as_percent_of_their_mean_size": 28.0}}}, {"quantity": "the path's highest free energy above the separate reactants at 25 °C, in kJ/mol", "methods_and_checks": ["Each cluster is a free molecule, whose name gives the bond that breaks after a dash, or as atoms 1 and 2 of its SMILES, and one step's rate isn't a film's etch rate. The functionals' values are def2-TZVPD single points by PySCF 2.15.1, in SMD water unless another continuum is named, on B3LYP-D4's structures, which a learned potential proposed, and with B3LYP-D4's vibrations. Any CCSD(T) is Psi4 1.11's DLPNO, with MP2's correction to the basis limit and ωB97M-V's solvation. The separate reactants are the cluster alone, and the etchant with its waters, each at 1 mol/L but for water, which is pure. Every method's barrier is along the path whose top is the lowest found by ωB97M-V, though it may start from a minimum beside that path, and every method's highest free energy is on that same path, which needn't be the lowest by the other methods. These calculations missed their check against measurements. ωB97M-V's barriers are 13 kJ/mol (17%) off on average for molecules in water, and order 49 of 53 clearly different pairs rightly, but its differences are about as far off as the measured ones are large. Against films' etch rates it's 27 kJ/mol (30%) off for Si, Ge and their compounds, and 44 (54%) too low for metals' oxides. It orders only 24 of 35 clear pairs of films rightly, and wrongly makes nitride faster than silica in dilute HF, and Ge slower than Si in H₂O₂.", "In our oxidations by peroxides, ωB97M-V is on average 14 kJ/mol (about 12% of the barrier) above CCSD(T) at 100 highest saddles whose O–O is over 1.7 Å, by up to 49, but on average level with it at 292 shorter ones. So a barrier with a long O–O is probably too high, and its choice between two mechanisms with unlike O–O lengths is unreliable.", "The products' complex is the lowest oxidised form that was found, which may lie further steps beyond the last saddle.", "The etchant's parts start together, and the cost of bringing them together from a dilute bath is left out."], "members": [{"member": "GeH₃–SiH₃", "ωB97M-V": 82.6, "PBE0-D3(BJ)": 73.8, "r²SCAN-D4": 54.0, "LC-ωPBE-D3(BJ)": 103.0, "ωB97M-V in C-PCM": 83.9}, {"member": "GeH₂(OH)–SiH₃", "ωB97M-V": 70.2, "PBE0-D3(BJ)": 62.5, "r²SCAN-D4": 44.7, "LC-ωPBE-D3(BJ)": 100.9, "ωB97M-V in C-PCM": 64.5}, {"member": "GeH(OH)₂–SiH₃", "ωB97M-V": 53.3, "PBE0-D3(BJ)": 49.1, "r²SCAN-D4": 39.0, "LC-ωPBE-D3(BJ)": 82.0, "ωB97M-V in C-PCM": 50.3}, {"member": "Ge(OH)₃–SiH₃", "ωB97M-V": 41.4, "PBE0-D3(BJ)": 41.9, "r²SCAN-D4": 32.5, "LC-ωPBE-D3(BJ)": 74.6, "ωB97M-V in C-PCM": 38.7}], "agreement": {"margin": 4.0, "all methods": {"on_each_member's_sign": {"agree": 4, "disagree": 0}, "on_each_pair's_order": {"agree": 5, "disagree": 0, "too_close_to_tell": 1}}, "PBE0-D3(BJ) against ωB97M-V": {"on_each_member's_sign": {"agree": 4, "disagree": 0}, "on_each_pair's_order": {"agree": 6, "disagree": 0}, "mean_difference": -5.05, "mean_absolute_difference_as_percent_of_the_mean_size": 8.6, "mean_absolute_difference_in_changes_between_members_as_percent_of_their_mean_size": 22.3}, "r²SCAN-D4 against ωB97M-V": {"on_each_member's_sign": {"agree": 4, "disagree": 0}, "on_each_pair's_order": {"agree": 6, "disagree": 0}, "mean_difference": -19.3, "mean_absolute_difference_as_percent_of_the_mean_size": 31.2, "mean_absolute_difference_in_changes_between_members_as_percent_of_their_mean_size": 50.0}, "LC-ωPBE-D3(BJ) against ωB97M-V": {"on_each_member's_sign": {"agree": 4, "disagree": 0}, "on_each_pair's_order": {"agree": 5, "disagree": 0, "too_close_to_tell": 1}, "mean_difference": 28.2, "mean_absolute_difference_as_percent_of_the_mean_size": 45.7, "mean_absolute_difference_in_changes_between_members_as_percent_of_their_mean_size": 28.8}, "ωB97M-V in C-PCM against ωB97M-V": {"on_each_member's_sign": {"agree": 4, "disagree": 0}, "on_each_pair's_order": {"agree": 6, "disagree": 0}, "mean_difference": -2.52, "mean_absolute_difference_as_percent_of_the_mean_size": 5.1, "mean_absolute_difference_in_changes_between_members_as_percent_of_their_mean_size": 15.2}}}]}